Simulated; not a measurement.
{"material": "P-3m1 GeSb₄Te₇(0001) on Pnma GeSe(001)", "family": "junctions of semiconductors and insulators", "design": {"substrate": "GeSe", "film": "GeSb4Te7", "fit": 1}, "method": "Our DFT code. r²SCAN+rVV10 with PAW at 480 eV and a dipole correction, on two stoichiometric slabs that meet at one interface, in vacuum. A metal's slab is about 12 Å thick, and another's about 18 to 22 Å, or less in the densest crystals. The learned potential PET-MAD, with D3, thins the strained film, relaxes each slab's far face, and searches the placings of a few stored endings. It moves a magnetic metal, and some other magnets, only as a whole, and those thin as a usual metal does. For up to three pairs of endings, DFT then relaxes up to 6 Å on each side of the interface, with the rest of the film rigid, and the same atoms of each slab alone. The values are those of the pair with the highest work of separation less the cost of its two cuts, which is the potential's less what the bare slabs gain in DFT. Band edges are the unstrained bulk crystals' in HSE06, plus spin–orbit shifts from r²SCAN in VASP where an element is as heavy as Cu (in a magnet, only with Se, Br, Te or I). They are lined up by the atoms' potentials in each slab's middle, and followed to the interface along any field there. Where a metal's carriers enter r²SCAN's own bands, they are read just behind the relaxed atoms. The crystals were relaxed once beforehand in VASP's r²SCAN+rVV10, and PET-MAD ranked their faces.", "check_against_measurements": {"summary": "The valence offsets were compared with published measurements on 103 pairs, whatever face was measured, and the conduction offsets on 40, many of them derived from measured gaps. They were 0.91 and 0.93 eV off (root mean square). Half of the valence offsets were within 0.38 eV, but 19 missed by over 1 eV, and the worst by 3.9 eV. Sorted afterwards, those with a face that is said to be made neutral by a partly filled plane, or with a warning of a field, did no better than predicting no change, and those with a gap of over 6 eV were about 1.2 eV off. The work and the dipole are unchecked. About a fifth of the library was added after this comparison: most of its magnets, ordered alloys and semimetals, every crystal of over 24 atoms, and those with Pr, Nd or a noble gas.", "properties": {"valence offset": {"bar": "missed, with a mean error in a change of 0.92 eV, against a bar of 0.35 and 1.76 for predicting no change", "least_change_taken_as_resolved": "0.95 eV"}, "conduction offset": {"bar": "missed, with a mean error in a change of 0.70 eV, against a bar of 0.35 and 1.42 for predicting no change", "least_change_taken_as_resolved": "0.95 eV"}}}, "no_result": "The band edges of bulk GeSb₄Te₇ couldn't be calculated, so no DFT was run on the interface. The electrons did not reach self-consistency.", "run_times": ["structure search with the learned potential PET-MAD and D3 (140 atoms): 266 s on 16 vCPUs (AMD EPYC).", "r²SCAN+rVV10 potentials and edges of a bulk crystal in our DFT code, 2 runs (8 to 12 atoms): 7 to 17 s each on 16 vCPUs (AMD EPYC).", "HSE06 band edges of a bulk crystal in our DFT code, 2 runs (8 to 12 atoms): 10 to 36 s each on 16 vCPUs (AMD EPYC)."]}